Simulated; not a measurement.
{"formula": "Mg3VIr4", "space_group": "P4/mmm", "property": "plasma frequency and Fermi velocity", "method": {"name": "r²SCAN", "program": "The DFT code and BoltzTraP2 26.3.1", "known_error": "In our tests on 28 metals, its plasma frequencies missed the measured ones by 13% in the median and were mostly too high, most of all in the magnets Fe and FeSn, at 1.7 and 2.6 times the measured."}, "notes": ["BoltzTraP2 interpolated the bands from 168 irreducible k-points. The sums over the Fermi surface are at 300 K, without spin–orbit coupling. The plasma frequency is Drude's, unscreened. All electrons are taken to have one mean free path λ, which isn't calculated. Correlations that make electrons heavier are left out."], "values": {"plasma_frequency_eV": 4.81, "rms_fermi_velocity_1e5_m_per_s": 6.92, "resistivity_times_mean_free_path_1e-16_ohm_m2": 16.0, "lowest_plasma_frequency_eV": 4.49, "highest_plasma_frequency_eV": 5.41, "resistivity_times_mean_free_path_along_best_axis_1e-16_ohm_m2": 12.1, "resistivity_times_mean_free_path_along_worst_axis_1e-16_ohm_m2": 19.0}, "structure": {"cell": {"a": 4.306, "c": 6.171}, "sites": [["Mg", "1a", 0, 0, 0], ["Mg", "1b", 0, 0, 0.5], ["Mg", "1c", 0.5, 0.5, 0], ["V", "1d", 0.5, 0.5, 0.5], ["Ir", "4i", 0, 0.5, 0.2606]], "relaxed_in": "r²SCAN", "starting_structure": "a guess, made by putting other elements into another crystal's structure, and relaxing or resizing it with learned potentials"}, "ground_state": {"method": "r²SCAN", "program": "dft", "energy_above_hull_meV_per_atom": 0, "magnetic_order": "none"}, "notes_on_the_results": {"notes": ["The plasma frequency is 4.49 eV in the ab plane and 5.41 along c, with a root mean square of 4.81. On their own k-mesh, these sums have 0.27 states per eV and atom at the Fermi level.", "The resistivity times λ is 19.0 × 10⁻¹⁶ Ω m² in the ab plane and 12.1 along c, with a harmonic mean of 16.0."]}, "run_times": {"this_property": ["r²SCAN single point with band energies, 2 runs (8 atoms, 392 k-points): 10 s (bands at 75 k-points) and 13 s (bands at 168 k-points) on 4 vCPUs (AMD EPYC).", "r²SCAN single point with band energies (8 atoms, 392 k-points, bands at 320 k-points): 11 s on 16 vCPUs (AMD EPYC).", "BoltzTraP2, band interpolation and Boltzmann transport, 2 runs (8 atoms, 7 bands): 11 s (168 irreducible k-points) and 13 s (75 irreducible k-points) on 4 vCPUs (AMD EPYC).", "Together these used 6.1 vCPU-minutes."]}}